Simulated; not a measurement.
{"formula": "Y6Ni13Al4", "space_group": "Im-3m", "property": "orbital make-up of the electronic states", "method": {"name": "r²SCAN, with Löwdin's projections of the states", "program": "our DFT code", "known_error": "In our tests on 61 crystals, our DFT code and VASP agreed within 0.05 eV on a centre and 1 point on a share nine times in ten, but another choice of orbitals often changes a share by 10 to 60% of itself, and typically moves a centre by 0.1 eV, or by 0.3 for an early metal's d and 0.7 for a metal's p."}, "notes": ["Our DFT code projects the states on free atoms' orbitals, made orthogonal by Löwdin's method, and our own script averages over energy, so counts and shares are approximate.", "A shell's centre is the mean energy of the middle 80% of its filled states, over all its element's atoms, and its marks are the means around their 10% and 90% points. Its count includes its share of the bonds, so a formally empty shell has one too.", "Energies are from the Fermi level, and states are counted down to −12 eV, or −17 for Y 4d and Al 3p. A shell may have gaps between its marks, so its centre is a mean and needn't be a level. Weight in a distant band can pull a mark far out, and the centre too.", "Densities of states are of both spins, and are converged to about 5%, except beside narrow peaks and in dips. Those at the Fermi level are averaged over about 0.1 eV, so beside a steep edge they take in its tail.", "The rest of the states lies in shells that aren't named, such as most elements' outer s, or in no orbital, as between the atoms. Most metals' empty p shells aren't projected on, so their neighbours' counts and shares take in part of that weight.", "The d shell of Y is wide enough to take in part of the neighbours' states, so its weight in the filled states and at the Fermi level can be too high."], "structure": {"cell": {"a": 8.935}, "sites": [["Y", "12e", 0.2995, 0, 0], ["Ni", "2a", 0, 0, 0], ["Ni", "24h", 0, 0.3311, 0.3311], ["Al", "8c", 0.25, 0.25, 0.25]], "relaxed_in": "r²SCAN", "starting_structure": "a guess, made by putting other elements into another crystal's structure, and relaxing or resizing it with learned potentials"}, "values": {"filled_shells": {"Y 4d": {"electrons_per_atom": 2.3, "centre_eV": -2.65, "lower_mark_eV": -5.2, "upper_mark_eV": -0.7}, "Ni 3d": {"electrons_per_atom": 8.9, "centre_eV": -2.07, "lower_mark_eV": -3.2, "upper_mark_eV": -1.1}, "Al 3p": {"electrons_per_atom": 2.4, "centre_eV": -3.28, "lower_mark_eV": -5.3, "upper_mark_eV": -0.9}}, "states_at_the_fermi_level_per_eV_per_atom": 0.35, "mean_states_per_eV_per_atom_in_ranges_from_the_fermi_level": {"−1.5 to 0 eV": 1.13, "−0.3 to 0 eV": 0.34, "0 to 0.3 eV": 0.61, "0 to 1.5 eV": 0.61}, "shares_at_the_fermi_level_percent": {"Ni 3d": 38, "Y 4d": 28, "Al 3p": 17, "the rest": 16}, "states_at_the_fermi_level_per_eV_per_atom_of_its_element": {"Y 4d": 0.38, "Ni 3d": 0.23, "Al 3p": 0.34}}, "ground_state": {"method": "r²SCAN", "program": "our DFT code", "energy_above_hull_meV_per_atom": 9, "magnetic_order": "none"}, "notes_on_the_results": {"notes": ["Within 1.5 eV of the Fermi level the density of states, per eV and atom and averaged over about 0.1 eV, is highest (2.75) at −1.25 eV. It stays above half of that from −2.88 to −0.98 eV, which reaches beyond those 1.5 eV. Within 1.5 eV of the Fermi level it is lowest (0.18) at +1.15 eV."]}, "run_times": {"this_property": ["Our DFT code, r²SCAN single point with density of states (23 atoms, 6×6×6 k-mesh, 11×11×11 k-mesh for the density of states): 58 s on 16 vCPUs (Intel Xeon)."]}}